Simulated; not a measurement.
{"material": "R-3m CuInO₂(01-12) on Pmc2₁ AlGaN₂(010) [wurtzite (10-10)]", "family": "junctions of semiconductors and insulators", "design": {"substrate": "AlGaN2", "film": "CuInO2", "fit": 1}, "method": "One abrupt interface between two stoichiometric slabs in vacuum, at 0 K, with the film strained to the substrate. Indices are on the axes of each space group's standard setting. Each crystal was relaxed beforehand in r²SCAN+rVV10 in VASP. The learned potential PET-MAD ranked its faces and endings, and with D3 chose the arrangement, and but for magnetic metals and some other magnets set the film's thinning and inner displacements and each slab's far face, which DFT holds as they are. r²SCAN+rVV10 in our DFT code (PAW, 480 eV, dipole correction) relaxed up to 6 Å on each side of the interface, and the same atoms of each slab alone, for up to three pairs of endings. The values are those of the pair with the highest work of separation less the cost of its two cuts, which is the potential's less what the bare slabs gain in DFT. Band edges are those of the unstrained bulk crystals in HSE06, plus any spin–orbit shift from r²SCAN in VASP, lined up by the atoms' potentials in each slab's middle, and followed to the interface along any field there.", "check_against_measurements": {"summary": "The valence offsets were compared with published measurements on 103 pairs, whatever face was measured, and the conduction offsets on 40, many of them derived from measured gaps. They were 0.91 and 0.93 eV off (root mean square). Half of the valence offsets were within 0.38 eV, but 19 missed by over 1 eV, and the worst by 3.9 eV. Sorted afterwards, those with a face that is said to be made neutral by a partly filled plane, or with a warning of a field, did no better than predicting no change, and those with a gap of over 6 eV were about 1.2 eV off. The work and the dipole are unchecked. About a fifth of the library was added after this comparison: most of its magnets, ordered alloys and semimetals, every crystal of over 24 atoms, and those with Pr, Nd or a noble gas.", "properties": {"valence offset": {"bar": "missed, with a mean error in a change of 0.92 eV, against a bar of 0.35 and 1.76 for predicting no change", "least_change_taken_as_resolved": "0.95 eV"}, "conduction offset": {"bar": "missed, with a mean error in a change of 0.70 eV, against a bar of 0.35 and 1.42 for predicting no change", "least_change_taken_as_resolved": "0.95 eV"}}}, "known_limit": "Our DFT code often warns that a k-mesh, which is shifted off Γ, lacks the crystal's symmetry. For 107 bulk crystals with that warning, the HSE06 gaps were within 0.1 eV of VASP's. Its effect on the slabs is untested.", "warnings": ["Under this face, AlGaN₂'s ordered cell has planes with unlike shares of Ga and Al, where a random alloy's are alike. So its bare levels and the values belong to this ordering and ending, and needn't be the alloy's.", "AlGaN₂ is a small ordered cell, which stands for a crystal whose mixed atoms are usually disordered. Its gap and band edges may differ from a random one's by a few tenths of an eV.", "Nothing tests how far the two crystals would react in time, or whether this interface could be grown. Other faces, endings or oxygen contents can give very different values."], "caution": "Some of these results are doubtful; see the notes after them.", "substrate": {"formula": "AlGaN2", "space_group": "Pmc2_1", "lattice_lengths_A": [3.141, 5.435, 5.088], "face": "(010)", "cells_in_the_ending": 1, "outer_planes_before_relaxing": "GaN, AlN at 0.9 Å, AlN at 2.7 Å", "on_the_relaxed_bare_face": "each element's outermost atom lies at a depth of 0.0 Å for N, 0.2 Å for Ga and 0.8 Å for Al", "hse06_gap_eV": 4.39, "r2scan_rvv10_gap_without_spin_orbit_coupling_eV": 3.55, "spin_orbit_coupling_included": true, "bare_ionisation_energy_eV": 6.84, "bare_electron_affinity_eV": 2.45}, "film": {"formula": "CuInO2", "space_group": "R-3m", "lattice_lengths_A": [3.299, 3.299, 17.358], "face": "(01-12)", "cells_in_the_ending": 1, "outer_planes_before_relaxing": "O, CuIn at 0.6 Å, O at 1.1 Å, O at 2.7 Å", "on_the_relaxed_bare_face": "each element's outermost atom lies at a depth of 0.0 Å for O, 0.4 Å for Cu and 0.5 Å for In", "note": "The lattice lengths are the unstrained crystal's, and the bare levels the strained film's.", "hse06_gap_eV": 1.69, "r2scan_rvv10_gap_without_spin_orbit_coupling_eV": 0.66, "spin_orbit_coupling_included": true, "bare_ionisation_energy_eV": 5.46, "bare_electron_affinity_eV": 3.77}, "fit": "3 cells of CuInO₂(01-12) on 4 of AlGaN₂(010), with [01-1-1] along [100], in 63.9 Å² and 236 atoms; the film is strained by +3.1% and +2.8% in the plane and −3.2% along its normal", "values": {"valence_offset_eV": 1.2, "conduction_offset_eV": -1.5, "work_of_separation_J_per_m2": 1.38, "shortest_distance_across_A": 1.9, "interface_dipole_eV": -0.18, "alignment": "straddling (type I), with the lower conduction edge in CuInO₂ and the higher valence edge in CuInO₂"}, "standard_errors": {}, "definitions": {"valence_offset_eV": "The film's valence edge less the substrate's.", "conduction_offset_eV": "The film's conduction edge less the substrate's.", "work_of_separation_J_per_m2": "The energy to part the interface into two relaxed slabs, with the film still strained.", "shortest_distance_across_A": "The shortest distance between an atom of the substrate and one of the film.", "interface_dipole_eV": "How far joining raises the film's levels against the substrate's, from where a common vacuum level puts them."}, "search": ["the learned potential PET-MAD, with D3's dispersion, relaxed 32 placings, and has a work of separation of 1.43 J/m² for this one", "AlGaN₂ ends, before relaxing and in one cell of its face, in GaN, AlN at 0.9 Å, AlN at 2.7 Å", "CuInO₂ ends, before relaxing and in one cell of its face, in O, CuIn at 0.6 Å, O at 1.1 Å, O at 2.7 Å", "AlGaN₂'s indices are on its ordered cell's axes, and its (010) is the (10-10) face of its parent wurtzite"], "other_endings": [], "bonding": "shortest distance across 1.90 Å (Cu–N, the film's atom first); contacts within 1.17 times their covalent radii and 0.7 Å of both atoms' shortest: Cu–N 1.6 per nm² at 1.90 Å, O–Ga 3.1 per nm² at 1.94–1.98 Å, In–N 3.1 per nm² at 2.24–2.42 Å, Cu–Ga 3.1 per nm² at 2.44–2.51 Å", "structure": {"cell_A": [[6.283, 0.0, 0.0], [0.0, 10.175, 0.0], [0.0, 0.0, 57.6]], "symbols": "Ga N Al N N Al N Ga Ga N Al N N Al N Ga Ga N Al N N Al N Ga Ga N Al N N Al N Ga Ga N Al N N Al N Ga Ga N Al N N Al N Ga Ga N Al N N Al N Ga Ga N Al N N Al N Ga Ga N Al N N Al N Ga Ga N Al N N Al N Ga Ga N Al N N Al N Ga Ga N Al N N Al N Ga Ga N Al N N Al N Ga Ga N Al N N Al N Ga Ga N Al N N Al N Ga Ga N Al N N Al N Ga O Cu In O O Cu In O O Cu In O O Cu In O O Cu In O O Cu In O O Cu In O O Cu In O O Cu In O O Cu In O O Cu In O O Cu In O O Cu In O O Cu In O O Cu In O O Cu In O O Cu In O O Cu In O O Cu In O O Cu In O O Cu In O O Cu In O O Cu In O O Cu In O O Cu In O O Cu In O O Cu In O", "substrate_atoms": 128, "positions_from_the_learned_potential_A": [[6.28, 0.17, 7.33], [0.0, 1.96, 7.12], [1.57, 2.53, 7.88], [1.57, 4.42, 7.99], [1.57, 1.89, 9.72], [1.57, 0.01, 9.8], [6.28, 4.5, 10.63], [6.28, 2.53, 10.65], [0.0, 0.0, 12.49], [0.0, 1.96, 12.52], [1.57, 2.54, 13.39], [1.57, 4.43, 13.43], [1.57, 1.89, 15.15], [1.57, 0.0, 15.19], [0.0, 4.51, 16.06], [0.0, 2.55, 16.09], [0.0, 0.0, 17.92], [0.0, 1.96, 17.95], [1.57, 2.54, 18.82], [1.57, 4.43, 18.86], [1.57, 1.89, 20.59], [1.57, 0.0, 20.63], [0.0, 4.51, 21.5], [0.0, 2.55, 21.53], [6.28, 10.17, 23.34], [6.28, 1.97, 23.39], [1.59, 2.57, 24.19], [1.56, 4.45, 24.32], [1.63, 1.88, 25.93], [1.57, 0.02, 26.07], [6.26, 4.38, 27.02], [0.06, 2.47, 26.78], [6.28, 5.26, 7.33], [0.0, 7.05, 7.12], [1.57, 7.62, 7.88], [1.57, 9.51, 7.99], [1.57, 6.98, 9.72], [1.57, 5.1, 9.8], [6.28, 9.59, 10.63], [6.28, 7.62, 10.65], [0.0, 5.09, 12.49], [0.0, 7.05, 12.52], [1.57, 7.63, 13.39], [1.57, 9.52, 13.43], [1.57, 6.98, 15.15], [1.57, 5.09, 15.19], [0.0, 9.6, 16.06], [0.0, 7.63, 16.09], [0.0, 5.09, 17.92], [0.0, 7.05, 17.95], [1.57, 7.63, 18.82], [1.57, 9.52, 18.86], [1.57, 6.98, 20.59], [1.57, 5.09, 20.63], [0.0, 9.6, 21.5], [0.0, 7.63, 21.53], [6.28, 5.08, 23.36], [0.01, 7.04, 23.39], [1.58, 7.63, 24.22], [1.55, 9.52, 24.29], [1.58, 6.97, 26.01], [1.53, 5.06, 26.14], [6.19, 9.74, 26.86], [0.11, 7.84, 26.86], [3.14, 0.17, 7.33], [3.14, 1.96, 7.12], [4.71, 2.53, 7.88], [4.71, 4.42, 7.99], [4.71, 1.89, 9.72], [4.71, 0.01, 9.8], [3.14, 4.5, 10.63], [3.14, 2.53, 10.65], [3.14, 0.0, 12.49], [3.14, 1.96, 12.52], [4.71, 2.54, 13.39], [4.71, 4.43, 13.43], [4.71, 1.89, 15.15], [4.71, 0.0, 15.19], [3.14, 4.51, 16.06], [3.14, 2.55, 16.09], [3.14, 0.0, 17.92], [3.14, 1.96, 17.95], [4.71, 2.54, 18.82], [4.71, 4.43, 18.86], [4.71, 1.89, 20.59], [4.71, 0.0, 20.63], [3.14, 4.51, 21.5], [3.14, 2.55, 21.53], [3.12, 10.17, 23.34], [3.15, 1.96, 23.37], [4.71, 2.58, 24.22], [4.72, 4.46, 24.33], [4.7, 1.9, 26.01], [4.63, 0.02, 25.98], [3.14, 4.5, 26.92], [3.15, 2.62, 26.82], [3.14, 5.26, 7.33], [3.14, 7.05, 7.12], [4.71, 7.62, 7.88], [4.71, 9.51, 7.99], [4.71, 6.98, 9.72], [4.71, 5.1, 9.8], [3.14, 9.59, 10.63], [3.14, 7.62, 10.65], [3.14, 5.09, 12.49], [3.14, 7.05, 12.52], [4.71, 7.63, 13.39], [4.71, 9.52, 13.43], [4.71, 6.98, 15.15], [4.71, 5.09, 15.19], [3.14, 9.6, 16.06], [3.14, 7.63, 16.09], [3.14, 5.09, 17.92], [3.14, 7.05, 17.95], [4.71, 7.63, 18.82], [4.71, 9.52, 18.86], [4.71, 6.98, 20.59], [4.71, 5.09, 20.63], [3.14, 9.6, 21.5], [3.14, 7.63, 21.53], [3.14, 5.09, 23.37], [3.16, 7.04, 23.4], [4.74, 7.62, 24.25], [4.7, 9.51, 24.25], [4.8, 6.98, 26.12], [4.75, 5.07, 26.15], [3.13, 9.61, 26.88], [3.17, 7.75, 26.76], [2.52, 8.46, 50.48], [0.74, 8.46, 50.02], [3.69, 6.77, 50.01], [5.18, 8.46, 49.69], [3.62, 6.77, 47.87], [1.84, 6.77, 47.39], [4.99, 8.46, 47.51], [0.04, 6.77, 47.0], [4.63, 8.47, 45.38], [2.84, 8.46, 44.87], [5.98, 6.76, 44.87], [1.04, 8.45, 44.36], [5.55, 6.77, 42.75], [3.76, 6.77, 42.24], [0.62, 8.46, 42.24], [1.97, 6.76, 41.73], [0.19, 8.47, 40.12], [4.68, 8.46, 39.62], [1.54, 6.76, 39.62], [2.89, 8.45, 39.11], [1.11, 6.77, 37.5], [5.6, 6.77, 36.99], [2.46, 8.46, 36.99], [3.81, 6.76, 36.48], [2.04, 8.47, 34.87], [0.24, 8.46, 34.36], [3.38, 6.76, 34.36], [4.73, 5.06, 33.85], [3.04, 6.78, 32.24], [1.22, 6.78, 32.1], [4.4, 8.5, 31.74], [5.72, 6.8, 31.71], [4.35, 8.31, 29.58], [2.57, 4.97, 28.67], [5.91, 6.66, 29.64], [1.17, 5.19, 29.89], [2.52, 1.68, 50.48], [0.74, 1.68, 50.02], [3.69, 10.16, 50.01], [5.18, 1.68, 49.69], [3.62, 10.16, 47.87], [1.84, 10.16, 47.39], [4.99, 1.68, 47.51], [0.04, 10.16, 47.0], [4.63, 1.68, 45.38], [2.84, 1.68, 44.87], [5.98, 10.16, 44.87], [1.04, 1.67, 44.36], [5.55, 10.16, 42.75], [3.76, 10.16, 42.24], [0.62, 1.68, 42.24], [1.97, 10.15, 41.73], [0.19, 1.68, 40.12], [4.68, 1.68, 39.62], [1.54, 10.16, 39.62], [2.89, 1.67, 39.11], [1.11, 10.16, 37.5], [5.6, 10.16, 36.99], [2.46, 1.68, 36.99], [3.81, 10.15, 36.48], [2.04, 1.68, 34.87], [0.24, 1.68, 34.36], [3.38, 10.16, 34.36], [4.73, 8.45, 33.85], [3.04, 10.16, 32.19], [1.26, 10.17, 31.68], [4.4, 1.66, 31.64], [5.79, 10.15, 31.12], [4.07, 1.55, 29.48], [2.56, 8.14, 29.12], [5.49, 10.15, 28.93], [0.76, 8.05, 28.69], [2.52, 5.07, 50.48], [0.74, 5.07, 50.02], [3.69, 3.38, 50.01], [5.18, 5.07, 49.69], [3.62, 3.37, 47.87], [1.84, 3.37, 47.39], [4.99, 5.07, 47.51], [0.04, 3.37, 47.0], [4.63, 5.07, 45.38], [2.84, 5.07, 44.87], [5.98, 3.37, 44.87], [1.04, 5.06, 44.36], [5.55, 3.38, 42.75], [3.76, 3.38, 42.24], [0.62, 5.07, 42.24], [1.97, 3.37, 41.73], [0.19, 5.07, 40.12], [4.68, 5.07, 39.62], [1.54, 3.37, 39.62], [2.89, 5.06, 39.11], [1.11, 3.38, 37.5], [5.6, 3.38, 36.99], [2.46, 5.07, 36.99], [3.81, 3.37, 36.48], [2.04, 5.07, 34.87], [0.24, 5.07, 34.36], [3.38, 3.37, 34.36], [4.73, 1.67, 33.85], [3.02, 3.33, 32.23], [1.2, 3.31, 31.92], [4.31, 5.03, 31.76], [5.72, 3.3, 31.37], [4.45, 5.14, 29.64], [2.3, 1.68, 29.04], [6.04, 3.74, 29.28], [0.48, 1.86, 28.61]], "relaxed_positions_A": [[6.28, 0.17, 7.33], [0.0, 1.96, 7.12], [1.57, 2.53, 7.88], [1.57, 4.42, 7.99], [1.57, 1.89, 9.72], [1.57, 0.01, 9.8], [6.28, 4.5, 10.63], [6.28, 2.53, 10.65], [0.0, 0.0, 12.49], [0.0, 1.96, 12.52], [1.57, 2.54, 13.39], [1.57, 4.43, 13.43], [1.57, 1.89, 15.15], [1.57, 0.0, 15.19], [0.0, 4.51, 16.06], [0.0, 2.55, 16.09], [0.0, 0.0, 17.92], [0.0, 1.96, 17.95], [1.57, 2.54, 18.82], [1.57, 4.43, 18.86], [1.57, 1.89, 20.59], [1.57, 0.0, 20.63], [0.0, 4.51, 21.5], [0.0, 2.55, 21.53], [6.27, 10.18, 23.35], [6.28, 1.97, 23.38], [1.58, 2.56, 24.2], [1.56, 4.45, 24.31], [1.63, 1.87, 25.93], [1.57, 0.01, 26.09], [6.26, 4.37, 27.01], [0.06, 2.47, 26.79], [6.28, 5.26, 7.33], [0.0, 7.05, 7.12], [1.57, 7.62, 7.88], [1.57, 9.51, 7.99], [1.57, 6.98, 9.72], [1.57, 5.1, 9.8], [6.28, 9.59, 10.63], [6.28, 7.62, 10.65], [0.0, 5.09, 12.49], [0.0, 7.05, 12.52], [1.57, 7.63, 13.39], [1.57, 9.52, 13.43], [1.57, 6.98, 15.15], [1.57, 5.09, 15.19], [0.0, 9.6, 16.06], [0.0, 7.63, 16.09], [0.0, 5.09, 17.92], [0.0, 7.05, 17.95], [1.57, 7.63, 18.82], [1.57, 9.52, 18.86], [1.57, 6.98, 20.59], [1.57, 5.09, 20.63], [0.0, 9.6, 21.5], [0.0, 7.63, 21.53], [6.28, 5.09, 23.37], [0.0, 7.04, 23.38], [1.58, 7.63, 24.23], [1.54, 9.52, 24.28], [1.58, 6.96, 26.0], [1.53, 5.05, 26.15], [6.19, 9.72, 26.87], [0.11, 7.82, 26.88], [3.14, 0.17, 7.33], [3.14, 1.96, 7.12], [4.71, 2.53, 7.88], [4.71, 4.42, 7.99], [4.71, 1.89, 9.72], [4.71, 0.01, 9.8], [3.14, 4.5, 10.63], [3.14, 2.53, 10.65], [3.14, 0.0, 12.49], [3.14, 1.96, 12.52], [4.71, 2.54, 13.39], [4.71, 4.43, 13.43], [4.71, 1.89, 15.15], [4.71, 0.0, 15.19], [3.14, 4.51, 16.06], [3.14, 2.55, 16.09], [3.14, 0.0, 17.92], [3.14, 1.96, 17.95], [4.71, 2.54, 18.82], [4.71, 4.43, 18.86], [4.71, 1.89, 20.59], [4.71, 0.0, 20.63], [3.14, 4.51, 21.5], [3.14, 2.55, 21.53], [3.12, 10.17, 23.35], [3.15, 1.96, 23.36], [4.71, 2.57, 24.24], [4.71, 4.46, 24.33], [4.69, 1.89, 26.01], [4.63, 0.01, 26.0], [3.14, 4.49, 26.91], [3.14, 2.6, 26.87], [3.14, 5.26, 7.33], [3.14, 7.05, 7.12], [4.71, 7.62, 7.88], [4.71, 9.51, 7.99], [4.71, 6.98, 9.72], [4.71, 5.1, 9.8], [3.14, 9.59, 10.63], [3.14, 7.62, 10.65], [3.14, 5.09, 12.49], [3.14, 7.05, 12.52], [4.71, 7.63, 13.39], [4.71, 9.52, 13.43], [4.71, 6.98, 15.15], [4.71, 5.09, 15.19], [3.14, 9.6, 16.06], [3.14, 7.63, 16.09], [3.14, 5.09, 17.92], [3.14, 7.05, 17.95], [4.71, 7.63, 18.82], [4.71, 9.52, 18.86], [4.71, 6.98, 20.59], [4.71, 5.09, 20.63], [3.14, 9.6, 21.5], [3.14, 7.63, 21.53], [3.14, 5.09, 23.38], [3.16, 7.05, 23.39], [4.73, 7.62, 24.27], [4.7, 9.51, 24.25], [4.79, 6.97, 26.12], [4.74, 5.06, 26.17], [3.12, 9.58, 26.86], [3.16, 7.72, 26.83], [2.52, 8.44, 50.53], [0.73, 8.43, 50.06], [3.68, 6.74, 50.05], [5.18, 8.43, 49.73], [3.62, 6.74, 47.91], [1.83, 6.74, 47.43], [4.99, 8.43, 47.55], [0.03, 6.74, 47.04], [4.63, 8.44, 45.42], [2.83, 8.44, 44.91], [5.97, 6.73, 44.91], [1.04, 8.42, 44.4], [5.55, 6.74, 42.79], [3.75, 6.74, 42.28], [0.61, 8.43, 42.28], [1.96, 6.73, 41.78], [0.19, 8.44, 40.17], [4.67, 8.44, 39.66], [1.53, 6.73, 39.66], [2.88, 8.42, 39.15], [1.11, 6.74, 37.54], [5.6, 6.74, 37.03], [2.46, 8.43, 37.03], [3.8, 6.73, 36.52], [2.03, 8.44, 34.91], [0.23, 8.44, 34.4], [3.38, 6.73, 34.4], [4.72, 5.03, 33.9], [3.06, 6.76, 32.27], [1.25, 6.78, 32.12], [4.42, 8.47, 31.79], [5.74, 6.78, 31.74], [4.35, 8.27, 29.6], [2.59, 5.0, 28.65], [5.92, 6.64, 29.67], [1.19, 5.18, 29.88], [2.52, 1.65, 50.53], [0.73, 1.65, 50.06], [3.68, 10.13, 50.05], [5.18, 1.65, 49.73], [3.62, 10.13, 47.91], [1.83, 10.13, 47.43], [4.99, 1.65, 47.55], [0.03, 10.13, 47.04], [4.63, 1.65, 45.42], [2.83, 1.65, 44.91], [5.97, 10.13, 44.91], [1.04, 1.64, 44.4], [5.55, 10.13, 42.79], [3.75, 10.13, 42.28], [0.61, 1.65, 42.28], [1.96, 10.12, 41.78], [0.19, 1.65, 40.17], [4.67, 1.65, 39.66], [1.53, 10.13, 39.66], [2.88, 1.64, 39.15], [1.11, 10.13, 37.54], [5.6, 10.13, 37.03], [2.46, 1.65, 37.03], [3.8, 10.12, 36.52], [2.03, 1.65, 34.91], [0.23, 1.65, 34.4], [3.38, 10.13, 34.4], [4.72, 8.42, 33.9], [3.06, 10.13, 32.22], [1.29, 10.14, 31.69], [4.42, 1.63, 31.69], [5.81, 10.12, 31.13], [4.09, 1.52, 29.51], [2.56, 8.01, 29.18], [5.52, 10.12, 28.97], [0.77, 8.0, 28.69], [2.52, 5.04, 50.53], [0.73, 5.04, 50.06], [3.68, 3.35, 50.05], [5.18, 5.04, 49.73], [3.62, 3.35, 47.91], [1.83, 3.35, 47.43], [4.99, 5.04, 47.55], [0.03, 3.35, 47.04], [4.63, 5.05, 45.42], [2.83, 5.04, 44.91], [5.97, 3.34, 44.91], [1.04, 5.03, 44.4], [5.55, 3.35, 42.79], [3.75, 3.35, 42.28], [0.61, 5.04, 42.28], [1.96, 3.34, 41.78], [0.19, 5.05, 40.17], [4.67, 5.04, 39.66], [1.53, 3.34, 39.66], [2.88, 5.03, 39.15], [1.11, 3.35, 37.54], [5.6, 3.35, 37.03], [2.46, 5.04, 37.03], [3.8, 3.34, 36.52], [2.03, 5.05, 34.91], [0.23, 5.04, 34.4], [3.38, 3.34, 34.4], [4.72, 1.64, 33.9], [3.05, 3.3, 32.26], [1.23, 3.25, 31.95], [4.33, 5.0, 31.8], [5.75, 3.27, 31.42], [4.48, 5.1, 29.68], [2.34, 1.67, 29.06], [6.08, 3.71, 29.33], [0.51, 1.84, 28.61]], "largest_force_eV_per_A": 0.042}, "notes_on_the_results": {"warnings": ["The joined cell has rearranged, moving an atom of O in CuInO₂ by 1.5 Å, and another search could end elsewhere."]}, "run_times": ["structure search with the learned potential PET-MAD and D3 (236 atoms): 524 s on 16 vCPUs (AMD EPYC).", "r²SCAN+rVV10 potentials and edges of a bulk crystal in our DFT code, 2 runs (4 to 8 atoms): 5 s each on 16 vCPUs (AMD EPYC).", "HSE06 band edges of a bulk crystal in our DFT code, 2 runs (4 to 8 atoms): 7 to 9 s each on 16 vCPUs (AMD EPYC).", "r²SCAN+rVV10 relaxation of a slab in our DFT code, 3 runs (108 to 236 atoms): 98 to 1,266 s each on 16 vCPUs (AMD EPYC).", "r²SCAN+rVV10 single point of a slab in our DFT code, 3 runs (108 to 236 atoms): 37 to 323 s each on 16 vCPUs (AMD EPYC)."]}